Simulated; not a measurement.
{"reaction": "CoCl2 + SiH3N(CH3)2 → Co(N(CH3)2)Cl + SiH3Cl", "what": "Exchange of ligands in the gas: Cl on Co changes places with N(CH3)2 on the Si of SiH3N(CH3)2.", "about": "One reaction of two uncharged molecules in the gas. The first is a precursor for atomic layer or chemical vapour deposition, a fragment of one or the product of its earlier exchanges, and the other a co-reactant, etchant, by-product or radical that it may meet. Such reactions run where doses overlap, and are only analogues of those on a surface. The reaction was listed by rule, so the same pair may react faster in another way, and its molecules may never have been made. Each is taken as a monomer, though some, such as BH3 and many of Al's, dimerise. Formulas show which atoms are joined, and no multiple bonds.", "method": {"program": "PySCF 2.15.1, in Gaussian basis sets with density fitting. Elements beyond Kr have scalar-relativistic core potentials, and lighter ones no relativity.", "search": "The learned potential OrbMol-v2 searched each molecule's shapes, conformers and spins. It sought the path from random guesses with the bonds half made, and by drawing the free molecules together, and followed each saddle down on both sides. Isomers of one complex are taken to interconvert freely.", "structures": "The lowest few forms of each molecule and the lowest path's saddles were relaxed in ωB97X-D3(BJ), in def2-TZVP with def2-SVP on C and H. So were that path's intermediates, and the reactants' complex and the deepest one where the potential binds them by over 34 kJ/mol, in one whole spin. That functional also gave the harmonic vibrations (by finite differences), the dipoles, the Mayer bond orders and the Hirshfeld charges, whose free atoms are spherical, spin-restricted Hartree–Fock ones.", "energies": "Single points on those structures in def2-TZVPD, with no counterpoise correction. ωB97M-V is the main method, and each molecule has the spin that is lowest in it. Open shells are unrestricted, and so is a singlet saddle, pair's complex or molecule with a partly filled d shell, where ωB97X-D3(BJ) finds that lower. Those states were tested for stability only in that functional, from which the others start. The d⁰ molecules of Cr, Ru and Os were tested too, unless a doubt says otherwise, but are taken as open shells only where all four functionals prefer that by 8 kJ/mol or more, since exact exchange favours it. Other singlet molecules are restricted and untested. r²SCAN has no exact exchange, and usually puts barriers too low. Spin–orbit coupling is left out, but for the levels of free O, OH and halogen atoms, which are from separate first-order PBE0 runs in our DFT code.", "CCSD(T)": "On restricted Hartree–Fock orbitals with a frozen core, in def2-TZVPP, plus MP2's change on going to def2-QZVPP. It isn't extrapolated to a complete basis. Transition metals' outer s and p shells, and the d shells of Ga to Br and In to I, are correlated in these valence bases with no counterpoise correction, which overbinds their saddles and complexes (by up to 26 kJ/mol, or 39%, in a few tests in MP2).", "thermal_terms": "Ideal gases at 1 bar, of rigid rotors with unscaled harmonic vibrations, each in one conformer. The entropy of modes under about 100 cm⁻¹ is damped by Grimme's formula. All the methods share these terms.", "rates": "Transition-state theory from the free reactants over each saddle, with Eckart's tunnelling. That is in series with their meeting, as hard spheres 5 Å across, and with the products' parting, by detailed balance with such a meeting (or for a single product, with its falling apart at kT/h). They're forward rates, in the limit of high pressure, with any complex in a steady state. An error of 10 kJ/mol changes one eightfold at 300 °C. The shared entropies' error can be tenfold too, and isn't in the spread."}, "known_errors": ["Against measurements on small molecules, ωB97M-V missed three of our five marks. Its reaction enthalpies are off by 7 kJ/mol on average (8%) in 27 cases with no transition metal, which passed, and by 20 (24%) in 14 with one, which missed. Its 16 rates of abstraction are off threefold on average, which passed. Its 12 other rates are off twentyfold, and their changes between like cases by 106%, which missed. The worst are its only two of transition metals: Ti(NMe2)4 with NH3 is ten million times too slow, for no known reason, and Fe(CO)4 with H2, which changes spin, 20,000 times too fast. Its 20 activation energies are off by 7 kJ/mol (42%), which missed. In that order CCSD(T), which lacks that Ti case, is off by 6%, 16%, elevenfold, eightfold and 21%. Four more cases have no calculated rate. Nearly all the rates are of silanes and germanes, and none is of Mo, W, Ru, Rh or Ir, nor of an exchange between centres, a silylation, an addition to an oxo or a transfer of O.", "In 47 random cases with a rate, most of them small, a separate search from other random starts gave one over ten times higher in 1 (2%), by 300,000 times, and over ten times lower in 2.", "DFT refines only the potential's lowest saddle for a stage, unless that fails. "], "molecules": {"CoCl2": {"spin": "quartet", "reacting_bonds": ["Co–Cl 2.09 Å, order 1.13"], "charges_e": ["Co +0.44"], "dipole_D": 0.0, "symmetry_number": 2}, "SiH3N(CH3)2": {"spin": "singlet", "reacting_bonds": ["Si–N 1.72 Å, order 1.11"], "charges_e": ["Si +0.34"], "dipole_D": 1.06, "symmetry_number": 1}, "Co(N(CH3)2)Cl": {"spin": "quartet", "reacting_bonds": ["Co–N 1.80 Å, order 1.05"], "charges_e": ["Co +0.43"], "dipole_D": 4.46, "symmetry_number": 2}, "SiH3Cl": {"spin": "singlet", "reacting_bonds": ["Si–Cl 2.05 Å, order 1.13"], "charges_e": ["Si +0.34"], "dipole_D": 1.34, "symmetry_number": 3}}, "reaction_enthalpy_at_298_K_kJ_mol": {"ωB97M-V": 47.6, "PW6B95-D3(BJ)": 36.0, "PBE0-D3(BJ)": 32.5, "r²SCAN-D4": 23.0, "CCSD(T)": 40.6, "range": "24.6 kJ/mol, 68% of their mean size", "signs": "agree"}, "of_which_zero_point_kJ_mol": -3.3, "reaction_entropy_at_298_K_J_mol_K": 14.5, "ωB97M-V_reaction_free_energy_at_1_bar_kJ_mol": {"100 °C": 42.3, "200 °C": 41.0, "300 °C": 39.8, "400 °C": 38.7}, "paths": [{"whole_spin": "quartet", "tries": 64, "path": "The lowest found. A lower one may exist.", "stages": [{"no_barrier": "On the potential the free products can fall together into the reactants' complex with no barrier. ωB97X-D3(BJ) single points at 20 places on that approach, from +1 to -176 kJ/mol over those molecules in their lowest spins, show none over 4 kJ/mol, though one between two of them wouldn't show, and that functional and basis tend to bind more than ωB97M-V does."}], "lowest_complexes_found": [{"what": "the reactants' complex", "enthalpy_over_the_free_reactants_at_298_K_kJ_mol": {"ωB97M-V": -114.1, "PW6B95-D3(BJ)": -109.5, "PBE0-D3(BJ)": -114.3, "r²SCAN-D4": -116.1, "range": "6.6 kJ/mol, 6% of their mean size", "signs": "agree"}, "entropy_at_298_K_J_mol_K": -160.9, "parting": ["Co–Cl 2.16 Å, order 0.97", "Si–N 1.79 Å, order 0.88"], "forming": ["Co–N 2.07 Å, order 0.43", "Si–Cl 3.36 Å, order 0.06"], "charge_on_the_first_reactants_atoms_e": -0.24, "spin_on_them": 2.91}]}], "rates": {"no_saddle": "The methods enter only by the reaction's free energy, so their agreement says nothing of the rate's error.", "°C": [100, 200, 300, 400], "log10_rate_constant_cm3_per_molecule_and_s": {"ωB97M-V": [-15.4, -14.0, -13.0, -12.4], "PW6B95-D3(BJ)": [-13.8, -12.7, -12.0, -11.5], "PBE0-D3(BJ)": [-13.3, -12.3, -11.7, -11.2], "r²SCAN-D4": [-12.0, -11.3, -10.8, -10.5], "CCSD(T)": [-14.4, -13.2, -12.4, -11.8], "range": [3.4, 2.7, 2.2, 1.9]}, "ωB97M-V_log10_chance_per_collision": [-5.9, -4.5, -3.6, -3.0], "ωB97M-V_limited_at_300_°C_by": "the products' parting, so this is only a ceiling, and the need to line up can make the real rate far lower"}, "run_times": ["search over shapes, conformers and spins, with the learned potential OrbMol-v2, 4 runs (3 to 13 atoms): 10 to 28 s each on 4 vCPUs (AMD EPYC, Intel Xeon).", "ωB97X-D3(BJ) relaxations and vibrations, and single points in four functionals, in PySCF (3 atoms): 1,022 s on 16 vCPUs (AMD EPYC).", "ωB97X-D3(BJ) relaxations and vibrations, and single points in four functionals, in PySCF, 2 runs (5 to 13 atoms): 37 to 245 s each on 4 vCPUs (AMD EPYC).", "ωB97X-D3(BJ) relaxations and vibrations, and single points in four functionals, in PySCF (11 atoms): 1,789 s on 8 vCPUs (AMD EPYC).", "search for a reaction's path, with the learned potential OrbMol-v2 (16 atoms): 384 s on 16 vCPUs (AMD EPYC).", "ωB97X-D3(BJ) single points along a path, in PySCF (16 atoms): 3,949 s on 8 vCPUs (AMD EPYC).", "ωB97X-D3(BJ) relaxation of a complex, its vibrations, and single points in four functionals, in PySCF (16 atoms): 3,778 s on 8 vCPUs (AMD EPYC).", "CCSD(T) in a triple-zeta basis, and MP2 in that and a quadruple-zeta one, in PySCF, 2 runs (3 to 13 atoms): 349 to 379 s each on 8 vCPUs (AMD EPYC).", "CCSD(T) in a triple-zeta basis, and MP2 in that and a quadruple-zeta one, in PySCF (11 atoms): 4,290 s on 16 vCPUs (AMD EPYC).", "CCSD(T) in a triple-zeta basis, and MP2 in that and a quadruple-zeta one, in PySCF (5 atoms): 24 s on 4 vCPUs (AMD EPYC)."]}